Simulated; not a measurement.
{"material": "Pbcn Mo₂C(010) on P4₂/mnm ZnSb₂O₆(101)", "family": "metals on semiconductors and insulators", "design": {"substrate": "ZnSb2O6", "film": "Mo2C", "fit": 1}, "method": "One abrupt interface between two stoichiometric slabs in vacuum, at 0 K, with the film strained to the substrate. Indices are on the axes of each space group's standard setting. Each crystal was relaxed beforehand in r²SCAN+rVV10 in VASP. The learned potential PET-MAD ranked its faces and endings, and with D3 chose the arrangement, and but for magnetic metals and some other magnets set the film's thinning and inner displacements and each slab's far face, which DFT holds as they are. r²SCAN+rVV10 in our DFT code (PAW, 480 eV, dipole correction) relaxed up to 6 Å on each side of the interface, and the same atoms of each slab alone, for up to three pairs of endings. The values are those of the pair with the highest work of separation less the cost of its two cuts, which is the potential's less what the bare slabs gain in DFT. Band edges are those of the unstrained bulk crystals in HSE06, plus any spin–orbit shift from r²SCAN in VASP, lined up by the atoms' potentials in each slab's middle, and followed to the interface along any field there.", "check_against_measurements": {"summary": "The barriers were compared with published measurements on 249 pairs, whatever face was measured and with a pair's two barriers related by its measured gap, and were 0.45 eV off for electrons and 0.53 for holes (root mean square), with the largest misses on wide gaps. Their differences between two substrates under one metal beat predicting none, though for electrons only narrowly without the gaps of over 5 eV, but those between two metals on one substrate didn't: they were 0.44 eV off against 0.38, though 70% of those measured at 0.2 eV or more had the right sign. The works were compared with those of 62 pairs, mostly from liquid drops on ceramics or glass and then raised by 28% (the median by which the solid metals' calculated surface energies exceed their liquids' measured surface tensions), and were 0.76 J/m² too high on average, most of all on nitrides, SiC and diamond, and their differences were worse than predicting none (1.04 against 0.54 J/m²). The dipole is unchecked. Where two metals' barriers were calculated to differ by 0.65 eV or more, the measured difference was typically a third of that, so a ranking of metals is the calculation's, and may not hold in real contacts. The 25 electron barriers that were calculated at 0.6 eV or less, with 1.5 eV or more for holes, were 0.5 eV too low on average. About a fifth of the library was added after this comparison: most of its magnets, ordered alloys and semimetals, every crystal of over 24 atoms, and those with Pr, Nd or a noble gas. Eleven electron barriers with those metals, seven of them Cr's, were then 0.77 eV off, or 0.43 without Cr on BN, which was 2.2 eV too low. Three more were stopped unfinished.", "properties": {"electron barrier": {"bar": "missed, with an error in a change of substrate of 0.63 eV, against a bar of 0.40 and 1.31 for predicting no change", "least_change_taken_as_resolved": "0.65 eV"}, "hole barrier": {"bar": "missed, with an error in a change of substrate of 0.80 eV, against a bar of 0.40 and 1.71 for predicting no change", "least_change_taken_as_resolved": "0.8 eV"}}, "failed": {"a barrier's change between two metals on one substrate": "an error of 0.44 eV, against a bar of 0.40 and 0.38 for predicting no change", "work of separation": "an error in a change of 1.04 J/m², against a bar of 0.45 and 0.54 for predicting no change"}}, "known_limit": "Against measurements of liquid metals on crystals with a gap, this method's works of separation did worse than predicting no change. They are those of ideal, clean faces, and can be many times the measured ones, above all on diamond, SiC and nitrides.", "warnings": ["Nothing tests how far the two crystals would react in time, or whether this interface could be grown. Other faces, endings or oxygen contents can give very different values."], "caution": "Some of these results are doubtful; see the notes after them.", "substrate": {"formula": "ZnSb2O6", "space_group": "P4_2/mnm", "lattice_lengths_A": [4.668, 4.668, 9.299], "face": "(101)", "cells_in_the_ending": 1, "outer_planes_before_relaxing": "ZnO₂, Sb₂O₄ at 1.5 Å, Sb₂O₄ at 2.9 Å (the cut goes through a plane of Zn₂O₄, and leaves it partly filled, with ZnO₂)", "on_the_relaxed_bare_face": "each element's outermost atom lies at a depth of 0.0 Å for O, 0.4 Å for Zn and 1.6 Å for Sb", "hse06_gap_eV": 2.81, "r2scan_rvv10_gap_without_spin_orbit_coupling_eV": 1.65, "spin_orbit_coupling_included": true, "bare_ionisation_energy_eV": 9.01, "bare_electron_affinity_eV": 6.2}, "film": {"formula": "Mo2C", "space_group": "Pbcn", "lattice_lengths_A": [4.721, 6.046, 5.207], "face": "(010)", "cells_in_the_ending": 1, "outer_planes_before_relaxing": "Mo₂C, Mo₂C at 1.5 Å", "on_the_relaxed_bare_face": "each element's outermost atom lies at a depth of 0.0 Å for C and 0.3 Å for Mo", "note": "The lattice lengths are the unstrained crystal's, and the bare levels the strained film's.", "bare_work_function_eV": 4.23}, "fit": "2 cells of Mo₂C(010) on 1 of ZnSb₂O₆(101), with [100] along [010], in 48.6 Å² and 138 atoms; the film is strained by −0.1% and −1.1% in the plane and +0.8% along its normal", "values": {"electron_barrier_eV": 0.36, "hole_barrier_eV": 2.46, "work_of_separation_J_per_m2": 3.19, "shortest_distance_across_A": 1.86, "interface_dipole_eV": -2.32}, "standard_errors": {"work_of_separation_J_per_m2": 0.03, "electron_barrier_eV": 0.06, "hole_barrier_eV": 0.06, "interface_dipole_eV": 0.16, "shortest_distance_across_A": 0.02}, "definitions": {"electron_barrier_eV": "The substrate's conduction edge less the Fermi level.", "hole_barrier_eV": "The Fermi level less the substrate's valence edge.", "work_of_separation_J_per_m2": "The energy to part the interface into two relaxed slabs, with the film still strained.", "shortest_distance_across_A": "The shortest distance between an atom of the substrate and one of the film.", "interface_dipole_eV": "How far joining raises the film's levels against the substrate's, from where a common vacuum level puts them.", "standard_errors": "Rough allowances for tied endings, a field in a slab, charge in r²SCAN's bands or a semimetal's gap on the k-mesh. They aren't statistical, and leave out the method's own error."}, "search": ["the learned potential PET-MAD, with D3's dispersion, relaxed 32 placings of 2 pairs of endings, and has a work of separation of 3.13 J/m² for this one", "ZnSb₂O₆ ends, before relaxing and in one cell of its face, in ZnO₂, Sb₂O₄ at 1.5 Å, Sb₂O₄ at 2.9 Å (the cut goes through a plane of Zn₂O₄, and leaves it partly filled, with ZnO₂)", "Mo₂C ends, before relaxing and in one cell of its face, in Mo₂C, Mo₂C at 1.5 Å"], "other_endings": ["in the same DFT with Mo₂C ending in another arrangement of the same planes, which ranks 0.05 J/m² behind: electron barrier 0.23 eV, hole barrier 2.58 eV, dipole −2.00 eV and work of separation 3.12 J/m², with a bare work function of 4.43 eV for Mo₂C and Mo–O nearest across (its joined cell's furthest atom, of O, moved 1.77 Å; less sure, for charge in r²SCAN's own bands, a rearranged joined cell and the start of a reaction or of mixing)", "another pair of endings ties with the first, in this ranking or in the potential's alone, so its values could have come first"], "bonding": "shortest distance across 1.86 Å (Mo–O, the film's atom first); contacts within 1.17 times their covalent radii and 0.7 Å of both atoms' shortest: Mo–O 8.2 per nm² at 1.86–2.04 Å, C–Zn 2.1 per nm² at 2.13 Å", "structure": {"cell_A": [[4.668, 0.0, 0.0], [0.0, 10.405, 0.0], [0.0, 0.0, 46.08]], "symbols": "O Zn O O O Sb Sb O O O O Sb Sb O O O O Zn Zn O O O O Sb Sb O O O O Sb Sb O O O O Zn Zn O O O O Sb Sb O O O O Sb Sb O O O O Zn Zn O O O O Sb Sb O O O O Sb Sb O O O O Zn Zn O O O O Sb Sb O O O O Sb Sb O O O Zn O C Mo Mo Mo Mo C C Mo Mo Mo Mo C C Mo Mo Mo Mo C C Mo Mo Mo Mo C C Mo Mo Mo Mo C C Mo Mo Mo Mo C C Mo Mo Mo Mo C C Mo Mo Mo Mo C", "substrate_atoms": 90, "positions_from_the_learned_potential_A": [[4.12, 0.26, 6.52], [0.16, 2.08, 6.93], [1.11, 3.72, 6.68], [3.28, 2.7, 8.09], [3.81, 7.93, 7.87], [4.59, 9.72, 8.1], [2.13, 4.41, 8.13], [1.39, 6.19, 8.14], [1.14, 0.91, 8.27], [3.37, 10.38, 9.45], [3.72, 5.13, 9.12], [4.66, 6.89, 9.34], [2.38, 1.68, 9.55], [1.4, 3.42, 9.66], [0.96, 8.68, 9.46], [3.75, 2.32, 10.81], [3.28, 7.45, 10.72], [4.65, 4.18, 10.88], [2.32, 9.29, 10.86], [0.92, 5.99, 10.91], [1.42, 0.76, 11.01], [3.21, 4.78, 12.14], [3.77, 9.97, 12.16], [0.0, 1.36, 12.25], [2.33, 6.56, 12.25], [1.4, 8.3, 12.41], [0.93, 3.1, 12.41], [3.26, 2.04, 13.48], [3.74, 7.24, 13.48], [0.0, 8.98, 13.65], [2.33, 3.78, 13.65], [1.45, 5.57, 13.74], [0.88, 0.36, 13.74], [3.74, 4.36, 14.92], [3.26, 9.56, 14.92], [0.0, 6.22, 15.03], [2.33, 1.01, 15.03], [0.93, 8.07, 15.14], [1.4, 2.87, 15.14], [3.22, 6.87, 16.33], [3.78, 1.66, 16.33], [0.0, 3.45, 16.42], [2.33, 8.66, 16.42], [1.4, 10.4, 16.59], [0.93, 5.2, 16.59], [3.26, 4.13, 17.65], [3.74, 9.33, 17.65], [0.0, 0.67, 17.82], [2.33, 5.87, 17.82], [1.45, 7.66, 17.91], [0.88, 2.46, 17.91], [3.74, 6.46, 19.1], [3.26, 1.25, 19.1], [0.0, 8.31, 19.2], [2.33, 3.11, 19.2], [0.93, 10.17, 19.31], [1.4, 4.96, 19.31], [3.22, 8.96, 20.5], [3.78, 3.76, 20.5], [0.0, 5.55, 20.59], [2.33, 0.35, 20.59], [1.4, 2.09, 20.76], [0.93, 7.29, 20.76], [3.26, 6.22, 21.82], [3.74, 1.02, 21.82], [0.03, 2.77, 21.98], [2.32, 7.97, 21.99], [1.44, 9.76, 22.09], [0.91, 4.57, 22.05], [3.76, 8.54, 23.23], [3.34, 3.37, 23.3], [4.59, 0.02, 23.36], [2.42, 5.22, 23.36], [0.97, 1.81, 23.43], [1.45, 7.07, 23.58], [3.17, 0.69, 24.78], [3.83, 5.86, 24.85], [4.63, 7.67, 24.78], [2.32, 2.48, 24.75], [1.3, 4.16, 24.65], [0.84, 9.45, 24.88], [3.22, 8.49, 25.88], [3.44, 3.28, 26.17], [0.18, 4.65, 26.2], [2.07, 10.23, 26.19], [1.26, 1.67, 26.2], [0.67, 7.05, 26.6], [3.35, 5.8, 27.72], [2.43, 7.4, 27.18], [3.99, 0.32, 27.73], [3.68, 0.47, 39.56], [0.24, 4.12, 39.22], [2.43, 2.02, 39.22], [2.42, 9.98, 37.99], [0.25, 1.36, 37.99], [3.67, 3.07, 38.01], [1.34, 0.47, 36.4], [2.54, 2.21, 36.41], [0.14, 3.94, 36.41], [0.15, 1.36, 34.93], [2.53, 9.99, 34.93], [1.34, 3.07, 34.93], [3.68, 0.48, 33.38], [0.2, 3.97, 33.37], [2.47, 2.18, 33.37], [2.49, 10.0, 31.89], [0.22, 1.34, 31.9], [3.67, 3.07, 31.93], [1.34, 0.46, 30.24], [2.61, 2.14, 30.37], [0.07, 4.0, 30.39], [0.14, 1.49, 28.93], [2.65, 9.86, 28.96], [1.33, 3.08, 28.94], [3.68, 5.67, 39.56], [0.24, 9.33, 39.22], [2.43, 7.22, 39.22], [2.42, 4.78, 37.99], [0.25, 6.56, 37.99], [3.67, 8.27, 38.01], [1.34, 5.67, 36.4], [2.54, 7.41, 36.41], [0.14, 9.14, 36.41], [0.15, 6.56, 34.93], [2.53, 4.79, 34.93], [1.34, 8.28, 34.93], [3.67, 5.67, 33.38], [0.21, 9.18, 33.38], [2.47, 7.37, 33.37], [2.46, 4.82, 31.9], [0.2, 6.54, 31.89], [3.68, 8.28, 31.95], [1.29, 5.72, 30.22], [2.56, 7.42, 30.41], [0.16, 9.11, 30.41], [0.11, 6.79, 28.85], [2.52, 4.63, 29.01], [1.4, 8.3, 28.88]], "relaxed_positions_A": [[4.12, 0.26, 6.52], [0.16, 2.08, 6.93], [1.11, 3.72, 6.68], [3.28, 2.7, 8.09], [3.81, 7.93, 7.87], [4.59, 9.72, 8.1], [2.13, 4.41, 8.13], [1.39, 6.19, 8.14], [1.14, 0.91, 8.27], [3.37, 10.38, 9.45], [3.72, 5.13, 9.12], [4.66, 6.89, 9.34], [2.38, 1.68, 9.55], [1.4, 3.42, 9.66], [0.96, 8.68, 9.46], [3.75, 2.32, 10.81], [3.28, 7.45, 10.72], [4.65, 4.18, 10.88], [2.32, 9.29, 10.86], [0.92, 5.99, 10.91], [1.42, 0.76, 11.01], [3.21, 4.78, 12.14], [3.77, 9.97, 12.16], [0.0, 1.36, 12.25], [2.33, 6.56, 12.25], [1.4, 8.3, 12.41], [0.93, 3.1, 12.41], [3.26, 2.04, 13.48], [3.74, 7.24, 13.48], [0.0, 8.98, 13.65], [2.33, 3.78, 13.65], [1.45, 5.57, 13.74], [0.88, 0.36, 13.74], [3.74, 4.36, 14.92], [3.26, 9.56, 14.92], [0.0, 6.22, 15.03], [2.33, 1.01, 15.03], [0.93, 8.07, 15.14], [1.4, 2.87, 15.14], [3.22, 6.87, 16.33], [3.78, 1.66, 16.33], [0.0, 3.45, 16.42], [2.33, 8.66, 16.42], [1.4, 10.4, 16.59], [0.93, 5.2, 16.59], [3.26, 4.13, 17.65], [3.74, 9.33, 17.65], [0.0, 0.67, 17.82], [2.33, 5.87, 17.82], [1.45, 7.66, 17.91], [0.88, 2.46, 17.91], [3.74, 6.46, 19.1], [3.26, 1.25, 19.1], [0.0, 8.31, 19.2], [2.33, 3.11, 19.2], [0.93, 10.17, 19.31], [1.4, 4.96, 19.31], [3.22, 8.96, 20.5], [3.78, 3.76, 20.5], [0.0, 5.55, 20.59], [2.33, 0.35, 20.59], [1.4, 2.09, 20.76], [0.93, 7.29, 20.76], [3.26, 6.22, 21.82], [3.74, 1.02, 21.82], [0.03, 2.77, 22.0], [2.31, 7.97, 21.98], [1.44, 9.75, 22.07], [0.91, 4.56, 22.05], [3.72, 8.56, 23.24], [3.34, 3.36, 23.32], [4.61, 0.04, 23.37], [2.42, 5.21, 23.36], [0.98, 1.84, 23.45], [1.4, 7.06, 23.5], [3.2, 0.71, 24.8], [3.78, 5.87, 24.84], [4.63, 7.66, 24.73], [2.33, 2.5, 24.8], [1.3, 4.17, 24.69], [0.9, 9.41, 24.84], [3.31, 8.49, 25.97], [3.43, 3.34, 26.22], [0.19, 4.73, 26.21], [2.09, 10.2, 26.17], [1.28, 1.63, 26.23], [0.82, 6.86, 26.34], [3.37, 5.8, 27.72], [2.39, 7.41, 27.21], [3.88, 0.32, 27.7], [3.65, 0.4, 39.57], [0.21, 4.05, 39.23], [2.4, 1.94, 39.23], [2.4, 9.91, 38.0], [0.22, 1.29, 38.0], [3.64, 3.0, 38.03], [1.31, 0.4, 36.41], [2.51, 2.13, 36.42], [0.11, 3.87, 36.42], [0.12, 1.29, 34.94], [2.51, 9.92, 34.94], [1.31, 3.0, 34.94], [3.65, 0.41, 33.39], [0.16, 3.89, 33.4], [2.45, 2.11, 33.38], [2.45, 9.94, 31.92], [0.19, 1.27, 31.89], [3.64, 3.01, 31.92], [1.34, 0.38, 30.26], [2.52, 2.12, 30.38], [0.07, 3.88, 30.37], [0.12, 1.38, 28.92], [2.56, 9.8, 28.94], [1.28, 2.99, 28.93], [3.65, 5.6, 39.57], [0.21, 9.25, 39.23], [2.4, 7.15, 39.23], [2.4, 4.71, 38.0], [0.22, 6.49, 38.0], [3.64, 8.2, 38.03], [1.31, 5.6, 36.41], [2.51, 7.34, 36.42], [0.11, 9.07, 36.42], [0.12, 6.49, 34.94], [2.51, 4.72, 34.94], [1.31, 8.21, 34.94], [3.64, 5.6, 33.39], [0.16, 9.1, 33.4], [2.46, 7.32, 33.4], [2.43, 4.74, 31.9], [0.18, 6.47, 31.91], [3.65, 8.21, 31.94], [1.27, 5.61, 30.28], [2.51, 7.34, 30.43], [0.12, 9.07, 30.4], [0.05, 6.66, 29.0], [2.43, 4.57, 28.95], [1.33, 8.19, 28.89]], "largest_force_eV_per_A": 0.112}, "notes_on_the_results": {"warnings": ["ZnSb₂O₆'s bare levels, and so the dipole, are those of its partly filled plane, and may be far from a real surface's. So may the line-up, where the crystals hardly bond.", "The joined cell has rearranged, moving an atom of O in ZnSb₂O₆ by 2.9 Å, and another search could end elsewhere.", "The crystals have begun to react or mix, and the values include that. These atoms have lost at least half of their shortest bonds to their own crystal, and are bonded to the other: 1 O of ZnSb₂O₆ (from Zn to Mo)."]}, "run_times": ["structure search with the learned potential PET-MAD and D3 (138 atoms): 605 s on 16 vCPUs (AMD EPYC).", "r²SCAN+rVV10 potentials and edges of a bulk crystal in our DFT code (18 atoms): 7 s on 16 vCPUs (AMD EPYC).", "HSE06 band edges of a bulk crystal in our DFT code (18 atoms): 8 s on 16 vCPUs (AMD EPYC).", "r²SCAN+rVV10 relaxation of a slab in our DFT code, 5 runs (48 to 138 atoms): 80 to 1,148 s each on 16 vCPUs (AMD EPYC, Intel Xeon).", "r²SCAN+rVV10 single point of a slab in our DFT code, 5 runs (48 to 138 atoms): 85 to 675 s each on 16 vCPUs (Intel Xeon)."]}